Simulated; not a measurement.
{"formula": "FrIn3Cl8", "space_group": "P-3m1", "property": "band gap", "method": {"name": "HSE06, without phonons or spin–orbit coupling, but for the values that name the coupling", "program": "dft", "known_error": "In our tests on 31 oxides and halides of Zn, Cd, Ga, In, Ge, Sn or Sb, HSE06's gap was nearly always narrower than the measured one, by 0.55 eV on average."}, "notes": ["The change that spin–orbit coupling makes to the gap is from HSE06 made self-consistent with it.", "The remaining notes are on the crystal's structure and ground state.", "Nearly all the compounds of Fr from which the hull is built are copies of like elements' compounds, so a missing competing phase is likelier than usual."], "structure": {"cell": {"a": 7.489, "c": 10.367}, "sites": [["Fr", "1a", 0, 0, 0], ["In", "1b", 0, 0, 0.5], ["In", "2d", "1/3", "2/3", 0.1974], ["Cl", "2d", "1/3", "2/3", 0.9694], ["Cl", "6i", 0.162, 0.838, 0.2788]], "relaxed_in": "r²SCAN+rVV10", "starting_structure": "a guess, made by putting other elements into another crystal's structure, with its cell estimated from like compounds, by learned potentials and a fit to DFT's volumes"}, "values": {"band_gap_eV": 3.43, "gap_type": "indirect", "valence_top_at": "K", "conduction_bottom_at": "A", "least_direct_gap_eV": 3.69, "least_direct_gap_at": "A", "band_gap_with_spin_orbit_eV": 3.43, "least_direct_gap_with_spin_orbit_eV": 3.68}, "ground_state": {"method": "r²SCAN+rVV10", "program": "dft", "energy_above_hull_meV_per_atom": 123, "band_gap_eV": 2.88, "band_gap_with_spin_orbit_eV": 2.88, "magnetic_order": "none"}, "run_times": {"this_property": ["HSE06 single point with band energies (12 atoms, 18 k-points, bands at 2 k-points): 22 s on 32 vCPUs (Intel Xeon).", "HSE06 single point with band energies (12 atoms, 9 k-points, bands at 1 k-point): 12 s on 16 vCPUs (Intel Xeon).", "HSE06+SOC single point with band energies (12 atoms, 9 k-points, bands at 1 k-point): 3.9 min on 32 vCPUs (Intel Xeon).", "Together these used 2.3 vCPU-hours."]}}